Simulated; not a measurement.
{"material": "P2₁/c XeF₄(11-1) on P6₃mc CdSe(10-10)", "family": "junctions of semiconductors and insulators", "design": {"substrate": "CdSe", "film": "XeF4", "fit": 1}, "method": "One abrupt interface between two stoichiometric slabs in vacuum, at 0 K, with the film strained to the substrate. Indices are on the axes of each space group's standard setting. Each crystal was relaxed beforehand in r²SCAN+rVV10 in VASP. The learned potential PET-MAD ranked its faces and endings, and with D3 chose the arrangement, and but for magnetic metals and some other magnets set the film's thinning and inner displacements and each slab's far face, which DFT holds as they are. r²SCAN+rVV10 in our DFT code (PAW, 480 eV, dipole correction) relaxed up to 6 Å on each side of the interface, and the same atoms of each slab alone, for up to three pairs of endings. The values are those of the pair with the highest work of separation less the cost of its two cuts, which is the potential's less what the bare slabs gain in DFT. Band edges are those of the unstrained bulk crystals in HSE06, plus any spin–orbit shift from r²SCAN in VASP, lined up by the atoms' potentials in each slab's middle, and followed to the interface along any field there.", "check_against_measurements": {"summary": "The valence offsets were compared with published measurements on 103 pairs, whatever face was measured, and the conduction offsets on 40, many of them derived from measured gaps. They were 0.91 and 0.93 eV off (root mean square). Half of the valence offsets were within 0.38 eV, but 19 missed by over 1 eV, and the worst by 3.9 eV. Sorted afterwards, those with a face that is said to be made neutral by a partly filled plane, or with a warning of a field, did no better than predicting no change, and those with a gap of over 6 eV were about 1.2 eV off. The work and the dipole are unchecked. About a fifth of the library was added after this comparison: most of its magnets, ordered alloys and semimetals, every crystal of over 24 atoms, and those with Pr, Nd or a noble gas.", "properties": {"valence offset": {"bar": "missed, with a mean error in a change of 0.92 eV, against a bar of 0.35 and 1.76 for predicting no change", "least_change_taken_as_resolved": "0.95 eV"}, "conduction offset": {"bar": "missed, with a mean error in a change of 0.70 eV, against a bar of 0.35 and 1.42 for predicting no change", "least_change_taken_as_resolved": "0.95 eV"}}}, "warnings": ["Nothing tests how far the two crystals would react in time, or whether this interface could be grown. Other faces, endings or oxygen contents can give very different values."], "caution": "Some of these results are doubtful; see the notes after them.", "substrate": {"formula": "CdSe", "space_group": "P6_3mc", "lattice_lengths_A": [4.328, 4.328, 7.049], "face": "(10-10)", "cells_in_the_ending": 1, "outer_planes_before_relaxing": "CdSe, CdSe at 1.2 Å", "on_the_relaxed_bare_face": "each element's outermost atom lies at a depth of 0.0 Å for Se and 0.8 Å for Cd", "hse06_gap_eV": 1.46, "r2scan_rvv10_gap_without_spin_orbit_coupling_eV": 1.08, "spin_orbit_coupling_included": true, "bare_ionisation_energy_eV": 6.23, "bare_electron_affinity_eV": 4.77}, "film": {"formula": "XeF4", "space_group": "P2_1/c", "lattice_lengths_A": [4.811, 5.646, 6.76], "face": "(11-1)", "cells_in_the_ending": 1, "outer_planes_before_relaxing": "F, F₂ at 0.7 Å, F at 1.1 Å, Xe₂ at 1.6 Å", "on_the_relaxed_bare_face": "each element's outermost atom lies at a depth of 0.0 Å for F and 1.5 Å for Xe", "note": "The lattice lengths are the unstrained crystal's, and the bare levels the strained film's.", "hse06_gap_eV": 4.65, "r2scan_rvv10_gap_without_spin_orbit_coupling_eV": 3.49, "spin_orbit_coupling_included": true, "bare_ionisation_energy_eV": 9.53, "bare_electron_affinity_eV": 4.88}, "fit": "3 cells of XeF₄(11-1) on 4 of CdSe(10-10), with [011] along [1-210], in 122.0 Å² and 246 atoms; the film is strained by +0.3% and −4.4% in the plane and +2.2% along its normal", "values": {"valence_offset_eV": -3.54, "conduction_offset_eV": -0.35, "work_of_separation_J_per_m2": 0.23, "shortest_distance_across_A": 2.5, "interface_dipole_eV": -0.23, "alignment": "staggered (type II), with the lower conduction edge in XeF₄ and the higher valence edge in CdSe"}, "standard_errors": {}, "definitions": {"valence_offset_eV": "The film's valence edge less the substrate's.", "conduction_offset_eV": "The film's conduction edge less the substrate's.", "work_of_separation_J_per_m2": "The energy to part the interface into two relaxed slabs, with the film still strained.", "shortest_distance_across_A": "The shortest distance between an atom of the substrate and one of the film.", "interface_dipole_eV": "How far joining raises the film's levels against the substrate's, from where a common vacuum level puts them."}, "search": ["the learned potential PET-MAD, with D3's dispersion, relaxed 32 placings, and has a work of separation of 0.46 J/m² for this one", "CdSe ends, before relaxing and in one cell of its face, in CdSe, CdSe at 1.2 Å", "XeF₄ ends, before relaxing and in one cell of its face, in F, F₂ at 0.7 Å, F at 1.1 Å, Xe₂ at 1.6 Å"], "other_endings": [], "bonding": "shortest distance across 2.50 Å (F–Cd, the film's atom first); contacts within 1.17 times their covalent radii and 0.7 Å of both atoms' shortest: none", "structure": {"cell_A": [[8.657, 0.0, 0.0], [0.0, 14.097, 0.0], [0.0, 0.0, 53.76]], "symbols": "Cd Se Cd Se Cd Se Cd Se Cd Se Cd Se Cd Se Cd Se Cd Se Cd Se Cd Se Cd Se Cd Se Cd Se Cd Se Cd Se Cd Se Cd Se Cd Se Cd Se Cd Se Cd Se Cd Se Cd Se Cd Se Cd Se Cd Se Cd Se Cd Se Cd Se Cd Se Cd Se Cd Se Cd Se Cd Se Cd Se Cd Se Cd Se Cd Se Cd Se Cd Se Cd Se Cd Se Cd Se Cd Se Cd Se Cd Se Cd Se F F F F Xe Xe F F F F F F F F Xe Xe F F F F F F F F Xe Xe F F F F F F F F Xe Xe F F F F F F F F Xe Xe F F F F F F F F Xe Xe F F F F F F F F Xe Xe F F F F F F F F Xe Xe F F F F F F F F Xe Xe F F F F F F F F Xe Xe F F F F F F F F Xe Xe F F F F F F F F Xe Xe F F F F F F F F Xe Xe F F F F F F F F Xe Xe F F F F F F F F Xe Xe F F F F", "substrate_atoms": 96, "positions_from_the_learned_potential_A": [[2.17, 6.54, 7.62], [2.16, 4.15, 6.78], [0.0, 3.52, 8.13], [0.0, 0.8, 8.25], [4.33, 7.0, 10.77], [4.33, 4.35, 10.68], [2.16, 3.52, 11.96], [2.16, 0.87, 11.96], [2.16, 7.05, 14.46], [2.16, 4.39, 14.46], [0.0, 3.52, 15.71], [0.0, 0.87, 15.71], [4.33, 7.05, 18.21], [4.33, 4.39, 18.21], [2.16, 3.52, 19.46], [2.16, 0.87, 19.46], [2.16, 7.05, 21.96], [2.16, 4.39, 21.96], [8.65, 3.57, 23.29], [8.66, 0.92, 23.14], [4.3, 7.11, 25.81], [4.37, 4.4, 25.74], [2.22, 3.27, 26.79], [2.23, 0.72, 26.94], [2.17, 13.58, 7.62], [2.16, 11.2, 6.78], [0.0, 10.57, 8.13], [0.0, 7.85, 8.25], [4.33, 14.05, 10.77], [4.33, 11.4, 10.68], [2.16, 10.57, 11.96], [2.16, 7.92, 11.96], [2.16, 14.1, 14.46], [2.16, 11.44, 14.46], [0.0, 10.57, 15.71], [0.0, 7.92, 15.71], [4.33, 14.1, 18.21], [4.33, 11.44, 18.21], [2.16, 10.57, 19.46], [2.16, 7.92, 19.46], [2.16, 14.1, 21.96], [2.16, 11.44, 21.96], [8.65, 10.54, 23.2], [8.65, 7.9, 23.18], [4.35, 0.08, 25.61], [4.38, 11.46, 25.67], [2.17, 10.34, 26.53], [2.08, 7.82, 26.94], [6.5, 6.54, 7.62], [6.49, 4.15, 6.78], [4.33, 3.52, 8.13], [4.33, 0.8, 8.25], [0.0, 7.0, 10.77], [8.66, 4.35, 10.68], [6.49, 3.52, 11.96], [6.49, 0.87, 11.96], [6.49, 7.05, 14.46], [6.49, 4.39, 14.46], [4.33, 3.52, 15.71], [4.33, 0.87, 15.71], [8.66, 7.05, 18.21], [8.66, 4.39, 18.21], [6.49, 3.52, 19.46], [6.49, 0.87, 19.46], [6.49, 7.05, 21.96], [6.49, 4.39, 21.96], [4.33, 3.57, 23.26], [4.33, 0.92, 23.1], [8.56, 7.1, 25.77], [0.01, 4.39, 25.8], [6.51, 3.19, 26.77], [6.48, 0.66, 26.92], [6.5, 13.58, 7.62], [6.49, 11.2, 6.78], [4.33, 10.57, 8.13], [4.33, 7.85, 8.25], [0.0, 14.05, 10.77], [8.66, 11.4, 10.68], [6.49, 10.57, 11.96], [6.49, 7.92, 11.96], [6.49, 14.1, 14.46], [6.49, 11.44, 14.46], [4.33, 10.57, 15.71], [4.33, 7.92, 15.71], [8.66, 14.1, 18.21], [8.66, 11.44, 18.21], [6.49, 10.57, 19.46], [6.49, 7.92, 19.46], [6.49, 14.1, 21.96], [6.49, 11.44, 21.96], [4.34, 10.53, 23.22], [4.32, 7.89, 23.19], [0.04, 0.15, 25.7], [0.03, 11.53, 25.62], [6.58, 10.39, 26.68], [6.44, 7.86, 27.03], [8.49, 3.4, 46.98], [6.42, 5.21, 46.72], [2.13, 5.67, 46.33], [0.06, 7.68, 46.12], [3.61, 4.71, 45.44], [7.9, 4.6, 45.54], [7.23, 1.73, 44.79], [2.23, 8.46, 44.57], [0.72, 3.95, 44.4], [7.35, 5.83, 44.1], [1.98, 6.04, 43.19], [2.98, 3.29, 42.67], [7.21, 3.34, 42.47], [8.01, 0.66, 42.15], [0.08, 2.41, 41.62], [1.51, 7.1, 41.6], [0.81, 4.17, 41.07], [7.39, 6.2, 40.76], [2.93, 6.15, 40.6], [1.06, 8.16, 39.98], [6.96, 3.75, 39.49], [7.98, 1.06, 38.89], [0.63, 5.7, 38.72], [1.44, 3.04, 38.41], [2.18, 4.79, 37.89], [6.5, 4.79, 37.89], [2.91, 6.55, 37.37], [3.72, 3.88, 37.06], [7.92, 3.83, 36.89], [0.27, 1.14, 36.28], [0.41, 6.12, 35.79], [1.43, 3.44, 35.19], [2.73, 8.07, 35.01], [3.54, 5.42, 34.71], [7.17, 2.48, 34.19], [8.64, 7.21, 34.19], [7.85, 4.27, 33.72], [0.03, 1.5, 33.33], [1.4, 6.3, 33.11], [2.44, 3.57, 32.56], [2.67, 8.41, 31.75], [3.63, 5.76, 31.37], [7.93, 5.77, 31.17], [8.53, 3.22, 31.3], [0.66, 4.7, 30.27], [8.07, 0.32, 30.34], [1.28, 6.37, 29.38], [2.17, 3.86, 29.03], [6.42, 4.11, 28.92], [8.41, 1.85, 29.03], [5.6, 8.1, 46.98], [3.54, 9.91, 46.72], [7.9, 10.37, 46.33], [5.83, 12.38, 46.12], [0.73, 9.41, 45.44], [5.02, 9.3, 45.54], [4.34, 6.43, 44.79], [8.0, 13.16, 44.57], [6.49, 8.65, 44.4], [4.46, 10.53, 44.1], [7.75, 10.74, 43.19], [0.09, 7.99, 42.67], [4.32, 8.04, 42.47], [5.12, 5.36, 42.15], [5.85, 7.11, 41.62], [7.28, 11.8, 41.6], [6.58, 8.87, 41.07], [4.51, 10.9, 40.76], [0.04, 10.85, 40.6], [6.83, 12.86, 39.98], [4.08, 8.45, 39.49], [5.09, 5.76, 38.89], [6.4, 10.4, 38.72], [7.21, 7.74, 38.41], [7.95, 9.49, 37.89], [3.62, 9.49, 37.89], [0.03, 11.24, 37.37], [0.84, 8.58, 37.06], [5.03, 8.53, 36.89], [6.04, 5.84, 36.28], [6.18, 10.82, 35.79], [7.2, 8.14, 35.19], [8.5, 12.77, 35.01], [0.65, 10.12, 34.71], [4.27, 7.18, 34.17], [5.72, 11.87, 34.18], [4.95, 8.96, 33.62], [5.8, 6.27, 33.27], [7.13, 10.93, 33.14], [8.32, 8.32, 32.58], [7.93, 12.89, 31.56], [0.85, 10.54, 31.2], [5.18, 10.6, 31.03], [6.06, 7.98, 31.23], [6.69, 9.57, 30.28], [4.99, 4.9, 30.25], [7.21, 11.09, 28.93], [8.27, 8.59, 29.56], [3.96, 8.98, 29.28], [4.25, 5.95, 28.73], [2.71, 12.8, 46.98], [0.65, 0.51, 46.72], [5.01, 0.97, 46.33], [2.94, 2.98, 46.12], [6.5, 0.01, 45.44], [2.13, 14.0, 45.54], [1.46, 11.13, 44.79], [5.11, 3.76, 44.57], [3.61, 13.35, 44.4], [1.58, 1.14, 44.1], [4.87, 1.34, 43.19], [5.86, 12.69, 42.67], [1.44, 12.74, 42.47], [2.24, 10.06, 42.15], [2.97, 11.81, 41.62], [4.39, 2.4, 41.6], [3.69, 13.57, 41.07], [1.62, 1.5, 40.76], [5.81, 1.46, 40.6], [3.94, 3.46, 39.98], [1.19, 13.14, 39.49], [2.21, 10.46, 38.89], [3.51, 1.0, 38.72], [4.32, 12.44, 38.41], [5.06, 0.09, 37.89], [0.73, 0.1, 37.89], [5.8, 1.85, 37.37], [6.61, 13.28, 37.06], [2.14, 13.23, 36.89], [3.16, 10.53, 36.28], [3.29, 1.42, 35.79], [4.31, 12.83, 35.19], [5.61, 3.37, 35.01], [6.42, 0.72, 34.71], [1.37, 11.87, 34.13], [2.85, 2.49, 34.18], [2.07, 13.63, 33.55], [2.88, 10.93, 33.24], [4.27, 1.62, 33.1], [5.25, 12.97, 32.6], [5.64, 3.85, 31.77], [6.57, 1.18, 31.3], [2.2, 1.24, 31.09], [2.96, 12.6, 31.06], [3.71, 0.18, 30.34], [2.41, 9.71, 30.31], [4.44, 1.89, 29.55], [5.2, 13.21, 29.56], [0.86, 13.43, 29.39], [2.19, 11.05, 28.74]], "relaxed_positions_A": [[2.17, 6.54, 7.62], [2.16, 4.15, 6.78], [0.0, 3.52, 8.13], [0.0, 0.8, 8.25], [4.33, 7.0, 10.77], [4.33, 4.35, 10.68], [2.16, 3.52, 11.96], [2.16, 0.87, 11.96], [2.16, 7.05, 14.46], [2.16, 4.39, 14.46], [0.0, 3.52, 15.71], [0.0, 0.87, 15.71], [4.33, 7.05, 18.21], [4.33, 4.39, 18.21], [2.16, 3.52, 19.46], [2.16, 0.87, 19.46], [2.16, 7.05, 21.96], [2.16, 4.39, 21.96], [8.66, 3.54, 23.22], [8.66, 0.89, 23.18], [4.3, 7.09, 25.79], [4.35, 4.39, 25.71], [2.19, 3.17, 26.55], [2.2, 0.68, 27.03], [2.17, 13.58, 7.62], [2.16, 11.2, 6.78], [0.0, 10.57, 8.13], [0.0, 7.85, 8.25], [4.33, 14.05, 10.77], [4.33, 11.4, 10.68], [2.16, 10.57, 11.96], [2.16, 7.92, 11.96], [2.16, 14.1, 14.46], [2.16, 11.44, 14.46], [0.0, 10.57, 15.71], [0.0, 7.92, 15.71], [4.33, 14.1, 18.21], [4.33, 11.44, 18.21], [2.16, 10.57, 19.46], [2.16, 7.92, 19.46], [2.16, 14.1, 21.96], [2.16, 11.44, 21.96], [8.66, 10.54, 23.15], [8.65, 7.89, 23.21], [4.32, 0.06, 25.65], [4.36, 11.45, 25.65], [2.17, 10.26, 26.36], [2.11, 7.81, 27.02], [6.5, 6.54, 7.62], [6.49, 4.15, 6.78], [4.33, 3.52, 8.13], [4.33, 0.8, 8.25], [0.0, 7.0, 10.77], [8.66, 4.35, 10.68], [6.49, 3.52, 11.96], [6.49, 0.87, 11.96], [6.49, 7.05, 14.46], [6.49, 4.39, 14.46], [4.33, 3.52, 15.71], [4.33, 0.87, 15.71], [8.66, 7.05, 18.21], [8.66, 4.39, 18.21], [6.49, 3.52, 19.46], [6.49, 0.87, 19.46], [6.49, 7.05, 21.96], [6.49, 4.39, 21.96], [4.33, 3.54, 23.2], [4.33, 0.89, 23.15], [8.6, 7.09, 25.76], [-0.01, 4.38, 25.78], [6.49, 3.12, 26.56], [6.46, 0.63, 27.02], [6.5, 13.58, 7.62], [6.49, 11.2, 6.78], [4.33, 10.57, 8.13], [4.33, 7.85, 8.25], [0.0, 14.05, 10.77], [8.66, 11.4, 10.68], [6.49, 10.57, 11.96], [6.49, 7.92, 11.96], [6.49, 14.1, 14.46], [6.49, 11.44, 14.46], [4.33, 10.57, 15.71], [4.33, 7.92, 15.71], [8.66, 14.1, 18.21], [8.66, 11.44, 18.21], [6.49, 10.57, 19.46], [6.49, 7.92, 19.46], [6.49, 14.1, 21.96], [6.49, 11.44, 21.96], [4.33, 10.53, 23.16], [4.33, 7.88, 23.23], [0.01, 0.11, 25.72], [0.01, 11.49, 25.64], [6.54, 10.21, 26.36], [6.46, 7.78, 27.1], [8.53, 3.38, 46.91], [6.46, 5.19, 46.65], [2.17, 5.65, 46.26], [0.1, 7.66, 46.06], [3.65, 4.69, 45.37], [7.94, 4.58, 45.48], [7.27, 1.71, 44.72], [2.27, 8.44, 44.51], [0.76, 3.93, 44.34], [7.39, 5.82, 44.03], [2.02, 6.02, 43.12], [3.02, 3.27, 42.6], [7.25, 3.32, 42.4], [8.05, 0.64, 42.08], [0.12, 2.39, 41.55], [1.55, 7.08, 41.53], [0.85, 4.15, 41.0], [7.43, 6.18, 40.7], [2.97, 6.13, 40.53], [1.1, 8.14, 39.92], [7.0, 3.73, 39.43], [8.02, 1.04, 38.82], [0.67, 5.68, 38.65], [1.48, 3.02, 38.34], [2.22, 4.77, 37.82], [6.54, 4.77, 37.82], [2.95, 6.53, 37.3], [3.76, 3.86, 37.0], [7.96, 3.81, 36.83], [0.31, 1.12, 36.22], [0.45, 6.1, 35.73], [1.47, 3.42, 35.12], [2.77, 8.05, 34.95], [3.58, 5.4, 34.64], [7.2, 2.45, 34.14], [8.66, 7.17, 34.14], [7.9, 4.22, 33.7], [0.07, 1.48, 33.35], [1.39, 6.22, 33.11], [2.49, 3.54, 32.54], [2.53, 8.36, 31.77], [3.6, 5.73, 31.3], [7.91, 5.75, 31.08], [8.58, 3.17, 31.28], [0.65, 4.69, 30.24], [8.1, 0.26, 30.33], [1.2, 6.33, 29.33], [2.12, 3.76, 29.19], [6.35, 4.09, 28.96], [8.44, 1.75, 29.07], [5.64, 8.08, 46.91], [3.58, 9.89, 46.65], [7.94, 10.35, 46.26], [5.87, 12.36, 46.06], [0.77, 9.39, 45.37], [5.06, 9.28, 45.48], [4.38, 6.41, 44.72], [8.04, 13.14, 44.51], [6.53, 8.63, 44.34], [4.5, 10.51, 44.03], [7.79, 10.72, 43.12], [0.13, 7.97, 42.6], [4.36, 8.02, 42.4], [5.16, 5.34, 42.08], [5.89, 7.09, 41.55], [7.32, 11.78, 41.53], [6.62, 8.85, 41.0], [4.55, 10.88, 40.7], [0.08, 10.83, 40.53], [6.87, 12.84, 39.92], [4.12, 8.43, 39.43], [5.14, 5.74, 38.82], [6.44, 10.38, 38.65], [7.25, 7.72, 38.34], [7.99, 9.47, 37.82], [3.66, 9.47, 37.82], [0.07, 11.22, 37.3], [0.88, 8.56, 37.0], [5.07, 8.51, 36.83], [6.08, 5.82, 36.22], [6.22, 10.8, 35.73], [7.24, 8.12, 35.12], [8.54, 12.75, 34.95], [0.69, 10.1, 34.64], [4.3, 7.15, 34.1], [5.75, 11.85, 34.13], [4.98, 8.9, 33.57], [5.82, 6.24, 33.27], [7.14, 10.88, 33.14], [8.3, 8.25, 32.55], [7.94, 12.89, 31.63], [0.88, 10.53, 31.18], [5.2, 10.58, 31.05], [6.02, 7.9, 31.11], [6.69, 9.53, 30.27], [4.96, 4.87, 30.2], [7.34, 11.1, 29.24], [8.25, 8.55, 29.61], [3.92, 8.74, 29.44], [4.23, 5.9, 28.72], [2.76, 12.78, 46.91], [0.69, 0.49, 46.65], [5.05, 0.95, 46.26], [2.98, 2.96, 46.06], [6.54, -0.01, 45.37], [2.17, 13.98, 45.48], [1.5, 11.11, 44.72], [5.15, 3.74, 44.51], [3.65, 13.33, 44.34], [1.62, 1.12, 44.03], [4.91, 1.32, 43.12], [5.9, 12.67, 42.6], [1.48, 12.72, 42.4], [2.28, 10.04, 42.08], [3.01, 11.79, 41.55], [4.43, 2.38, 41.53], [3.74, 13.55, 41.0], [1.66, 1.48, 40.7], [5.85, 1.44, 40.53], [3.98, 3.44, 39.92], [1.23, 13.12, 39.43], [2.25, 10.44, 38.82], [3.55, 0.98, 38.65], [4.36, 12.42, 38.34], [5.1, 0.07, 37.82], [0.77, 0.08, 37.82], [5.84, 1.83, 37.3], [6.65, 13.26, 37.0], [2.18, 13.21, 36.83], [3.2, 10.51, 36.22], [3.33, 1.4, 35.73], [4.35, 12.81, 35.12], [5.66, 3.36, 34.95], [6.46, 0.7, 34.64], [1.4, 11.84, 34.09], [2.89, 2.48, 34.14], [2.11, 13.6, 33.56], [2.92, 10.92, 33.24], [4.29, 1.56, 33.11], [5.28, 12.94, 32.58], [5.57, 3.85, 31.76], [6.6, 1.18, 31.25], [2.22, 1.16, 31.08], [2.94, 12.59, 31.1], [3.72, 0.12, 30.32], [2.4, 9.64, 30.29], [4.42, 1.8, 29.56], [5.2, 13.16, 29.61], [0.84, 13.3, 29.47], [2.34, 10.93, 28.76]], "largest_force_eV_per_A": 0.13}, "notes_on_the_results": {"warnings": ["The joined cell has rearranged, moving an atom of F in XeF₄ by 1.2 Å, and another search could end elsewhere."]}, "run_times": ["structure search with the learned potential PET-MAD and D3 (246 atoms): 767 s on 16 vCPUs (AMD EPYC).", "r²SCAN+rVV10 potentials and edges of a bulk crystal in our DFT code, 2 runs (4 to 10 atoms): 6 to 11 s each on 16 vCPUs (AMD EPYC).", "HSE06 band edges of a bulk crystal in our DFT code, 2 runs (4 to 10 atoms): 10 to 26 s each on 16 vCPUs (AMD EPYC, Intel Xeon).", "r²SCAN+rVV10 relaxation of a slab in our DFT code, 4 runs (96 to 246 atoms): 60 to 3,797 s each on 16 vCPUs (AMD EPYC, Intel Xeon).", "r²SCAN+rVV10 single point of a slab in our DFT code (246 atoms): 443 s on 60 vCPUs (Intel Xeon).", "r²SCAN+rVV10 single point of a slab in our DFT code, 2 runs (96 to 150 atoms): 148 to 211 s each on 16 vCPUs (Intel Xeon)."]}